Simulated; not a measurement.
{"formula": "Sr4Pt2Ag", "space_group": "R-3m", "property": "orbital make-up of the electronic states", "method": {"name": "r²SCAN, with Löwdin's projections of the states", "program": "our DFT code", "known_error": "In our tests on 61 crystals, our DFT code and VASP agreed within 0.05 eV on a centre and 1 point on a share nine times in ten, but another choice of orbitals often changes a share by 10 to 60% of itself, and typically moves a centre by 0.1 eV, or by 0.3 for an early metal's d and 0.7 for a metal's p."}, "notes": ["Our DFT code projects the states on free atoms' orbitals, made orthogonal by Löwdin's method, and our own script averages over energy, so counts and shares are approximate.", "A shell's centre is the mean energy of the middle 80% of its filled states, over all its element's atoms, and its marks are the means around their 10% and 90% points. Its count includes its share of the bonds, so a formally empty shell has one too.", "Energies are from the Fermi level, and states are counted down to −12 eV. A shell may have gaps between its marks, so its centre is a mean and needn't be a level. Weight in a distant band can pull a mark far out, and the centre too.", "Densities of states are of both spins, and are converged to about 5%, except beside narrow peaks and in dips. Those at the Fermi level are averaged over about 0.1 eV, so beside a steep edge they take in its tail.", "The rest of the states lies in shells that aren't named, such as most elements' outer s, or in no orbital, as between the atoms. Most metals' empty p shells aren't projected on, so their neighbours' counts and shares take in part of that weight.", "The empty d shell of Sr is projected on for the shares, and not for the counts.", "The d shell of Sr is wide enough to take in part of the neighbours' states, so its weight at the Fermi level can be too high.", "These states are calculated without spin–orbit coupling, which would split Pt 5d."], "values": {"filled_shells": {"Pt 5d": {"electrons_per_atom": 9.6, "centre_eV": -2.85, "lower_mark_eV": -3.1, "upper_mark_eV": -2.6}, "Ag 4d": {"electrons_per_atom": 9.9, "centre_eV": -5.3, "lower_mark_eV": -5.4, "upper_mark_eV": -5.1}}, "states_at_the_fermi_level_per_eV_per_atom": 0.6, "mean_states_per_eV_per_atom_in_ranges_from_the_fermi_level": {"−1.5 to 0 eV": 0.28, "−0.3 to 0 eV": 0.4, "0 to 0.3 eV": 0.69, "0 to 1.5 eV": 0.68}, "shares_at_the_fermi_level_percent": {"Sr 4d": 63, "Pt 5d": 6, "the rest": 30}, "states_at_the_fermi_level_per_eV_per_atom_of_its_element": {"Sr 4d": 0.66, "Pt 5d": 0.13, "Ag 4d": 0.011}}, "structure": {"cell": {"a": 5.256, "c": 25.656}, "sites": [["Sr", "6c", 0, 0, 0.1269], ["Sr", "6c", 0, 0, 0.3776], ["Pt", "6c", 0, 0, 0.2506], ["Ag", "3a", 0, 0, 0]], "relaxed_in": "r²SCAN", "starting_structure": "a guess, made by putting other elements into a known structure and scaling its cell"}, "ground_state": {"method": "r²SCAN", "program": "our DFT code", "energy_above_hull_meV_per_atom": 54, "magnetic_order": "none"}, "notes_on_the_results": {"notes": ["Within 1.5 eV of the Fermi level the density of states, per eV and atom and averaged over about 0.1 eV, is highest (0.88) at +1.20 eV. It stays above half of that from −0.13 to +1.43 eV. Within 1.5 eV of the Fermi level it is lowest (0.074) at the lower end of that range."]}, "run_times": {"this_property": ["Our DFT code, r²SCAN single point with density of states, 2 runs (7 atoms, 8×8×8 k-mesh, 15×15×15 k-mesh for the density of states): 17 s each on 16 vCPUs (AMD EPYC).", "Of these, the runs added for the analysis of the shells (methods run: r²SCAN) used 4.5 vCPU-minutes.", "Of these, the runs added for the analysis of the Fermi level (methods run: r²SCAN) used 4.5 vCPU-minutes.", "A calculation may also rest on runs that weren't added for it."]}}